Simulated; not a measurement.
{"material": "I4/mmm SrO₂(001) on Fm-3m HfO₂(110)", "family": "junctions of semiconductors and insulators", "design": {"substrate": "HfO2 Fm-3m", "film": "SrO2", "fit": 1}, "method": "One abrupt interface between two stoichiometric slabs in vacuum, at 0 K, with the film strained to the substrate. Indices are on the axes of each space group's standard setting. Each crystal was relaxed beforehand in r²SCAN+rVV10 in VASP. The learned potential PET-MAD ranked its faces and endings, and with D3 chose the arrangement, and but for magnetic metals and some other magnets set the film's thinning and inner displacements and each slab's far face, which DFT holds as they are. r²SCAN+rVV10 in our DFT code (PAW, 480 eV, dipole correction) relaxed up to 6 Å on each side of the interface, and the same atoms of each slab alone, for up to three pairs of endings. The values are those of the pair with the highest work of separation less the cost of its two cuts, which is the potential's less what the bare slabs gain in DFT. Band edges are those of the unstrained bulk crystals in HSE06, plus any spin–orbit shift from r²SCAN in VASP, lined up by the atoms' potentials in each slab's middle, and followed to the interface along any field there.", "check_against_measurements": {"summary": "The valence offsets were compared with published measurements on 103 pairs, whatever face was measured, and the conduction offsets on 40, many of them derived from measured gaps. They were 0.91 and 0.93 eV off (root mean square). Half of the valence offsets were within 0.38 eV, but 19 missed by over 1 eV, and the worst by 3.9 eV. Sorted afterwards, those with a face that is said to be made neutral by a partly filled plane, or with a warning of a field, did no better than predicting no change, and those with a gap of over 6 eV were about 1.2 eV off. The work and the dipole are unchecked. About a fifth of the library was added after this comparison: most of its magnets, ordered alloys and semimetals, every crystal of over 24 atoms, and those with Pr, Nd or a noble gas.", "properties": {"valence offset": {"bar": "missed, with a mean error in a change of 0.92 eV, against a bar of 0.35 and 1.76 for predicting no change", "least_change_taken_as_resolved": "0.95 eV"}, "conduction offset": {"bar": "missed, with a mean error in a change of 0.70 eV, against a bar of 0.35 and 1.42 for predicting no change", "least_change_taken_as_resolved": "0.95 eV"}}}, "known_limit": "Our DFT code often warns that a k-mesh, which is shifted off Γ, lacks the crystal's symmetry. For 107 bulk crystals with that warning, the HSE06 gaps were within 0.1 eV of VASP's. Its effect on the slabs is untested.", "warnings": ["Nothing tests how far the two crystals would react in time, or whether this interface could be grown. Other faces, endings or oxygen contents can give very different values."], "substrate": {"formula": "HfO2", "space_group": "Fm-3m", "lattice_lengths_A": [5.038, 5.038, 5.038], "face": "(110)", "cells_in_the_ending": 1, "outer_planes_before_relaxing": "HfO₂, HfO₂ at 1.8 Å", "on_the_relaxed_bare_face": "each element's outermost atom lies at a depth of 0.0 Å for O and 0.3 Å for Hf", "hse06_gap_eV": 5.43, "r2scan_rvv10_gap_without_spin_orbit_coupling_eV": 4.29, "spin_orbit_coupling_included": true, "bare_ionisation_energy_eV": 6.61, "bare_electron_affinity_eV": 1.18}, "film": {"formula": "SrO2", "space_group": "I4/mmm", "lattice_lengths_A": [3.532, 3.532, 6.64], "face": "(001)", "cells_in_the_ending": 1, "outer_planes_before_relaxing": "O, Sr at 0.7 Å, O at 1.5 Å", "on_the_relaxed_bare_face": "each element's outermost atom lies at a depth of 0.0 Å for O and 0.8 Å for Sr", "note": "The lattice lengths are the unstrained crystal's, and the bare levels the strained film's.", "hse06_gap_eV": 4.7, "r2scan_rvv10_gap_without_spin_orbit_coupling_eV": 3.46, "spin_orbit_coupling_included": true, "bare_ionisation_energy_eV": 5.93, "bare_electron_affinity_eV": 1.23}, "fit": "3 cells of SrO₂(001) on 2 of HfO₂(110), with [100] along [1-10], in 35.9 Å² and 120 atoms; the film is strained by +0.9% and −4.9% in the plane and +1.4% along its normal", "values": {"valence_offset_eV": 0.32, "conduction_offset_eV": -0.4, "work_of_separation_J_per_m2": 1.43, "shortest_distance_across_A": 2.19, "interface_dipole_eV": -0.35, "alignment": "straddling (type I), with the lower conduction edge in SrO₂ and the higher valence edge in SrO₂"}, "standard_errors": {}, "definitions": {"valence_offset_eV": "The film's valence edge less the substrate's.", "conduction_offset_eV": "The film's conduction edge less the substrate's.", "work_of_separation_J_per_m2": "The energy to part the interface into two relaxed slabs, with the film still strained.", "shortest_distance_across_A": "The shortest distance between an atom of the substrate and one of the film.", "interface_dipole_eV": "How far joining raises the film's levels against the substrate's, from where a common vacuum level puts them."}, "search": ["the learned potential PET-MAD, with D3's dispersion, relaxed 32 placings, and has a work of separation of 1.38 J/m² for this one", "HfO₂ ends, before relaxing and in one cell of its face, in HfO₂, HfO₂ at 1.8 Å", "SrO₂ ends, before relaxing and in one cell of its face, in O, Sr at 0.7 Å, O at 1.5 Å"], "other_endings": [], "bonding": "shortest distance across 2.19 Å (O–Hf, the film's atom first); contacts within 1.17 times their covalent radii and 0.7 Å of both atoms' shortest: O–Hf 5.6 per nm² at 2.19–2.20 Å, Sr–O 11.1 per nm² at 2.57–2.77 Å", "structure": {"cell_A": [[3.562, 0.0, 0.0], [0.0, 10.076, 0.0], [0.0, 0.0, 51.84]], "symbols": "Hf O O Hf O O Hf O O Hf O O Hf O O Hf O O Hf O O Hf O O Hf O O Hf O O Hf O O Hf O O Hf O O Hf O O Hf O O Hf O O Hf O O Hf O O Hf O O Hf O O Hf O O Hf O O O Sr O O Sr O O Sr O O Sr O O Sr O O Sr O O Sr O O Sr O O Sr O O Sr O O Sr O O Sr O O Sr O O Sr O O Sr O O Sr O O Sr O O Sr O", "substrate_atoms": 66, "positions_from_the_learned_potential_A": [[0.0, 10.07, 7.02], [1.78, 1.21, 6.77], [1.78, 3.82, 6.77], [1.78, 2.52, 8.42], [0.0, 3.76, 8.59], [0.0, 1.26, 8.59], [3.56, 0.0, 10.45], [1.78, 1.26, 10.37], [1.78, 3.78, 10.37], [1.78, 2.52, 12.16], [0.0, 3.78, 12.16], [3.56, 1.26, 12.16], [0.0, 0.0, 13.94], [1.78, 1.26, 13.94], [1.78, 3.78, 13.94], [1.78, 2.52, 15.72], [0.0, 3.78, 15.72], [0.0, 1.26, 15.72], [0.0, 0.0, 17.5], [1.78, 1.26, 17.5], [1.78, 3.78, 17.5], [1.78, 2.52, 19.28], [0.0, 3.78, 19.28], [0.0, 1.26, 19.28], [3.56, 10.03, 21.02], [1.78, 1.03, 21.05], [1.78, 3.56, 21.07], [1.78, 2.64, 22.96], [3.56, 4.01, 22.83], [0.0, 1.49, 22.85], [0.01, 0.21, 24.51], [1.78, 1.33, 24.64], [1.78, 3.84, 24.61], [0.0, 5.03, 7.02], [1.78, 6.25, 6.77], [1.78, 8.86, 6.77], [1.78, 7.55, 8.42], [0.0, 8.8, 8.59], [0.0, 6.3, 8.59], [3.56, 5.04, 10.45], [1.78, 6.3, 10.37], [1.78, 8.82, 10.37], [1.78, 7.56, 12.16], [0.0, 8.82, 12.16], [3.56, 6.3, 12.16], [0.0, 5.04, 13.94], [1.78, 6.3, 13.94], [1.78, 8.82, 13.94], [1.78, 7.56, 15.72], [0.0, 8.82, 15.72], [0.0, 6.3, 15.72], [0.0, 5.04, 17.5], [1.78, 6.3, 17.5], [1.78, 8.82, 17.5], [1.78, 7.56, 19.28], [0.0, 8.82, 19.28], [0.0, 6.3, 19.28], [3.56, 5.02, 20.99], [1.78, 6.06, 21.05], [1.78, 8.57, 21.14], [1.78, 7.7, 23.17], [0.0, 9.04, 22.92], [0.0, 6.56, 22.97], [0.01, 5.15, 24.5], [1.78, 6.29, 24.82], [1.78, 8.97, 24.8], [1.78, 2.62, 45.07], [3.56, 4.3, 44.27], [1.77, 2.62, 43.56], [3.55, 4.31, 41.69], [1.77, 5.99, 40.93], [3.56, 4.31, 40.19], [1.78, 5.99, 38.33], [3.56, 4.31, 37.58], [1.77, 5.98, 36.83], [3.56, 4.31, 34.97], [1.77, 5.98, 34.22], [3.56, 4.31, 33.46], [1.78, 5.99, 31.6], [3.55, 4.28, 30.86], [1.77, 5.96, 30.11], [0.13, 4.28, 28.04], [1.81, 6.05, 27.59], [3.45, 4.43, 26.59], [1.78, 9.33, 45.07], [3.56, 0.94, 44.27], [1.77, 9.33, 43.56], [3.55, 0.95, 41.69], [1.77, 2.63, 40.93], [3.56, 0.95, 40.19], [1.78, 2.63, 38.33], [3.56, 0.95, 37.58], [1.77, 2.63, 36.83], [3.56, 0.95, 34.97], [1.77, 2.63, 34.22], [3.56, 0.95, 33.46], [1.78, 2.63, 31.6], [3.55, 0.97, 30.84], [1.76, 2.63, 30.09], [0.17, 0.97, 28.05], [1.74, 2.64, 26.89], [3.43, 0.83, 26.61], [1.78, 5.98, 45.07], [3.56, 7.66, 44.27], [1.77, 5.98, 43.56], [3.55, 7.67, 41.69], [1.77, 9.34, 40.93], [3.56, 7.66, 40.19], [1.78, 9.34, 38.33], [3.56, 7.66, 37.58], [1.77, 9.34, 36.83], [3.56, 7.66, 34.97], [1.77, 9.34, 34.22], [3.56, 7.66, 33.46], [1.78, 9.34, 31.6], [3.56, 7.67, 30.9], [1.77, 9.37, 30.11], [0.01, 7.66, 28.38], [1.82, 9.25, 27.57], [0.05, 7.66, 26.88]], "relaxed_positions_A": [[0.0, 10.07, 7.02], [1.78, 1.21, 6.77], [1.78, 3.82, 6.77], [1.78, 2.52, 8.42], [0.0, 3.76, 8.59], [0.0, 1.26, 8.59], [3.56, 0.0, 10.45], [1.78, 1.26, 10.37], [1.78, 3.78, 10.37], [1.78, 2.52, 12.16], [0.0, 3.78, 12.16], [3.56, 1.26, 12.16], [0.0, 0.0, 13.94], [1.78, 1.26, 13.94], [1.78, 3.78, 13.94], [1.78, 2.52, 15.72], [0.0, 3.78, 15.72], [0.0, 1.26, 15.72], [0.0, 0.0, 17.5], [1.78, 1.26, 17.5], [1.78, 3.78, 17.5], [1.78, 2.52, 19.28], [0.0, 3.78, 19.28], [0.0, 1.26, 19.28], [3.56, 10.03, 21.03], [1.78, 1.03, 21.05], [1.78, 3.56, 21.07], [1.78, 2.64, 22.95], [3.56, 4.0, 22.84], [-0.0, 1.48, 22.84], [0.01, 0.21, 24.5], [1.78, 1.34, 24.64], [1.78, 3.85, 24.62], [0.0, 5.03, 7.02], [1.78, 6.25, 6.77], [1.78, 8.86, 6.77], [1.78, 7.55, 8.42], [0.0, 8.8, 8.59], [0.0, 6.3, 8.59], [3.56, 5.04, 10.45], [1.78, 6.3, 10.37], [1.78, 8.82, 10.37], [1.78, 7.56, 12.16], [0.0, 8.82, 12.16], [3.56, 6.3, 12.16], [0.0, 5.04, 13.94], [1.78, 6.3, 13.94], [1.78, 8.82, 13.94], [1.78, 7.56, 15.72], [0.0, 8.82, 15.72], [0.0, 6.3, 15.72], [0.0, 5.04, 17.5], [1.78, 6.3, 17.5], [1.78, 8.82, 17.5], [1.78, 7.56, 19.28], [0.0, 8.82, 19.28], [0.0, 6.3, 19.28], [3.56, 5.02, 21.0], [1.78, 6.06, 21.05], [1.78, 8.58, 21.15], [1.78, 7.71, 23.17], [0.0, 9.03, 22.93], [0.0, 6.55, 22.96], [0.01, 5.15, 24.49], [1.78, 6.3, 24.81], [1.78, 8.98, 24.8], [1.77, 2.62, 45.04], [3.55, 4.3, 44.24], [1.77, 2.62, 43.53], [3.55, 4.31, 41.65], [1.77, 5.98, 40.9], [3.55, 4.3, 40.16], [1.77, 5.98, 38.29], [3.55, 4.3, 37.54], [1.77, 5.98, 36.79], [3.56, 4.31, 34.93], [1.77, 5.98, 34.18], [3.55, 4.3, 33.43], [1.77, 5.98, 31.56], [3.55, 4.28, 30.82], [1.77, 5.95, 30.08], [0.09, 4.26, 28.04], [1.8, 6.05, 27.57], [3.49, 4.45, 26.58], [1.77, 9.33, 45.04], [3.55, 0.94, 44.24], [1.77, 9.33, 43.53], [3.55, 0.95, 41.65], [1.77, 2.63, 40.9], [3.55, 0.95, 40.16], [1.77, 2.63, 38.29], [3.55, 0.95, 37.54], [1.77, 2.63, 36.79], [3.56, 0.95, 34.93], [1.77, 2.63, 34.18], [3.55, 0.95, 33.43], [1.77, 2.63, 31.56], [3.55, 0.97, 30.8], [1.77, 2.63, 30.06], [0.16, 0.99, 28.04], [1.76, 2.64, 26.89], [3.46, 0.82, 26.6], [1.77, 5.98, 45.04], [3.55, 7.66, 44.24], [1.77, 5.98, 43.53], [3.55, 7.67, 41.65], [1.77, 9.34, 40.9], [3.55, 7.66, 40.16], [1.77, 9.34, 38.29], [3.55, 7.66, 37.54], [1.77, 9.34, 36.79], [3.56, 7.66, 34.93], [1.77, 9.34, 34.18], [3.55, 7.66, 33.43], [1.77, 9.34, 31.56], [3.56, 7.66, 30.85], [1.77, 9.37, 30.08], [-0.0, 7.66, 28.36], [1.8, 9.26, 27.55], [0.03, 7.65, 26.87]], "largest_force_eV_per_A": 0.03}, "notes_on_the_results": {"warnings": ["In the slab of SrO₂, the elements' potentials have shifted from the bulk's by amounts that differ by 0.25 eV, and their mean places its edges."]}, "run_times": ["structure search with the learned potential PET-MAD and D3 (120 atoms): 207 s on 16 vCPUs (Intel Xeon).", "r²SCAN+rVV10 potentials and edges of a bulk crystal in our DFT code, 2 runs (3 atoms): 7 s each on 16 vCPUs (Intel Xeon).", "HSE06 band edges of a bulk crystal in our DFT code, 2 runs (3 atoms): 8 s each on 16 vCPUs (Intel Xeon).", "r²SCAN+rVV10 relaxation of a slab in our DFT code, 3 runs (54 to 120 atoms): 33 to 288 s each on 16 vCPUs (AMD EPYC).", "r²SCAN+rVV10 single point of a slab in our DFT code, 3 runs (54 to 120 atoms): 16 to 265 s each on 16 vCPUs (Intel Xeon)."]}